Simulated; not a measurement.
{"reaction": "Rh(hfac)(CO)2 + AlH3 → RhH(CO)2 + AlH2(hfac)", "what": "Exchange of ligands in the gas: hfac on Rh changes places with H on the Al of AlH3.", "abbreviations": {"hfac": "hexafluoroacetylacetonate, C5HO2F6"}, "about": "One reaction of two uncharged molecules in the gas. The first is a precursor for atomic layer or chemical vapour deposition, a fragment of one or the product of its earlier exchanges, and the other a co-reactant, etchant, by-product or radical that it may meet. Such reactions run where doses overlap, and are only analogues of those on a surface. The reaction was listed by rule, so the same pair may react faster in another way, and its molecules may never have been made. Each is taken as a monomer, though some, such as BH3 and many of Al's, dimerise. Formulas show which atoms are joined, and no multiple bonds.", "method": {"program": "PySCF 2.15.1, in Gaussian basis sets with density fitting. Elements beyond Kr have scalar-relativistic core potentials, and lighter ones no relativity.", "search": "The learned potential OrbMol-v2 searched each molecule's shapes, conformers and spins. It sought the path from random guesses with the bonds half made, and by drawing the free molecules together, and followed each saddle down on both sides. Isomers of one complex are taken to interconvert freely.", "structures": "The lowest few forms of each molecule and the lowest path's saddles were relaxed in ωB97X-D3(BJ), in def2-TZVP with def2-SVP on C and H. So were that path's intermediates, and the reactants' complex and the deepest one where the potential binds them by over 34 kJ/mol, in one whole spin. That functional also gave the harmonic vibrations (by finite differences), the dipoles, the Mayer bond orders and the Hirshfeld charges, whose free atoms are spherical, spin-restricted Hartree–Fock ones.", "energies": "Single points on those structures in def2-TZVPD, with no counterpoise correction. ωB97M-V is the main method, and each molecule has the spin that is lowest in it. Open shells are unrestricted, and so is a singlet saddle, pair's complex or molecule with a partly filled d shell, where ωB97X-D3(BJ) finds that lower. Those states were tested for stability only in that functional, from which the others start. The d⁰ molecules of Cr, Ru and Os were tested too, unless a doubt says otherwise, but are taken as open shells only where all four functionals prefer that by 8 kJ/mol or more, since exact exchange favours it. Other singlet molecules are restricted and untested. r²SCAN has no exact exchange, and usually puts barriers too low. Spin–orbit coupling is left out, but for the levels of free O, OH and halogen atoms, which are from separate first-order PBE0 runs in our DFT code.", "thermal_terms": "Ideal gases at 1 bar, of rigid rotors with unscaled harmonic vibrations, each in one conformer. The entropy of modes under about 100 cm⁻¹ is damped by Grimme's formula. All the methods share these terms.", "rates": "Transition-state theory from the free reactants over each saddle, with Eckart's tunnelling. That is in series with their meeting, as hard spheres 5 Å across, and with the products' parting, by detailed balance with such a meeting (or for a single product, with its falling apart at kT/h). They're forward rates, in the limit of high pressure, with any complex in a steady state. An error of 10 kJ/mol changes one eightfold at 300 °C. The shared entropies' error can be tenfold too, and isn't in the spread."}, "known_errors": ["Against measurements on small molecules, ωB97M-V missed three of our five marks. Its reaction enthalpies are off by 7 kJ/mol on average (8%) in 27 cases with no transition metal, which passed, and by 20 (24%) in 14 with one, which missed. Its 16 rates of abstraction are off threefold on average, which passed. Its 12 other rates are off twentyfold, and their changes between like cases by 106%, which missed. The worst are its only two of transition metals: Ti(NMe2)4 with NH3 is ten million times too slow, for no known reason, and Fe(CO)4 with H2, which changes spin, 20,000 times too fast. Its 20 activation energies are off by 7 kJ/mol (42%), which missed. In that order CCSD(T), which lacks that Ti case, is off by 6%, 16%, elevenfold, eightfold and 21%. Four more cases have no calculated rate. Nearly all the rates are of silanes and germanes, and none is of Mo, W, Ru, Rh or Ir, nor of an exchange between centres, a silylation, an addition to an oxo or a transfer of O.", "In 47 random cases with a rate, most of them small, a separate search from other random starts gave one over ten times higher in 1 (2%), by 300,000 times, and over ten times lower in 2.", "DFT refines only the potential's lowest saddle for a stage, unless that fails. "], "molecules": {"Rh(hfac)(CO)2": {"spin": "singlet", "reacting_bonds": ["Rh–O 2.05 Å, order 0.37; summed over that group's 2 donor atoms, 0.74"], "charges_e": ["Rh +0.25"], "dipole_D": 1.22, "symmetry_number": 2}, "AlH3": {"spin": "singlet", "reacting_bonds": ["Al–H 1.59 Å, order 0.95"], "charges_e": ["Al +0.49"], "dipole_D": 0.0, "symmetry_number": 6}, "RhH(CO)2": {"spin": "singlet", "reacting_bonds": ["Rh–H 1.52 Å, order 0.92"], "charges_e": ["Rh +0.08"], "dipole_D": 1.56, "symmetry_number": 1}, "AlH2(hfac)": {"spin": "singlet", "reacting_bonds": ["Al–O 1.87 Å, order 0.64; summed over that group's 2 donor atoms, 1.28"], "charges_e": ["Al +0.45"], "dipole_D": 2.13, "symmetry_number": 2}}, "reaction_enthalpy_at_298_K_kJ_mol": {"ωB97M-V": -84.8, "PW6B95-D3(BJ)": -88.6, "PBE0-D3(BJ)": -84.9, "r²SCAN-D4": -76.3, "range": "12.3 kJ/mol, 15% of their mean size", "signs": "agree"}, "of_which_zero_point_kJ_mol": 4.6, "reaction_entropy_at_298_K_J_mol_K": 43.3, "ωB97M-V_reaction_free_energy_at_1_bar_kJ_mol": {"100 °C": -101.3, "200 °C": -106.2, "300 °C": -111.2, "400 °C": -116.2}, "paths": [{"whole_spin": "singlet", "tries": 88, "path": "The lowest found. A lower one may exist.", "stages": [{"no_barrier": "On the potential the free reactants can fall together into an intermediate with both the old and the new bonds with no barrier. ωB97X-D3(BJ) single points at 24 places on that approach, from +2 to -153 kJ/mol over those molecules in their lowest spins, show none over 4 kJ/mol, though one between two of them wouldn't show, and that functional and basis tend to bind more than ωB97M-V does."}, {"saddle_between": "an intermediate with both the old and the new bonds and the products' complex, by descents on the potential, whose saddle is like this one", "imaginary_mode_cm-1": "76i", "enthalpy_over_the_free_reactants_at_298_K_kJ_mol": {"ωB97M-V": -120.0, "PW6B95-D3(BJ)": -125.5, "PBE0-D3(BJ)": -122.1, "r²SCAN-D4": -122.8, "range": "5.5 kJ/mol, 4% of their mean size", "signs": "agree"}, "of_which_zero_point_kJ_mol": 10.9, "entropy_at_298_K_J_mol_K": -152.9, "parting": ["Rh–O 2.09 Å, order 0.17", "Al–H 1.82 Å, order 0.35"], "forming": ["Rh–H 1.66 Å, order 0.56", "Al–O 1.87 Å, order 0.63; summed over that group's 2 donor atoms, 0.78"], "other_bonds_between_the_two": ["Rh–Al 2.78 Å, order 0.28"], "charge_on_the_first_reactants_atoms_e": 0.1, "structure_Å": "Rh 0.00 0.00 0.00; C -1.55 -0.99 0.05; O -2.53 -1.57 0.11; C 1.02 -1.45 -0.79; O 1.60 -2.30 -1.26; O 1.47 1.49 0.08; C 2.55 1.80 0.64; C 2.85 3.11 1.05; H 3.83 3.34 1.46; C 1.87 4.09 0.96; O 0.68 3.96 0.56; C 2.20 5.54 1.41; F 3.48 5.66 1.78; F 1.42 5.88 2.44; F 1.98 6.39 0.40; C 3.55 0.66 0.88; F 3.78 0.01 -0.28; F 3.03 -0.22 1.75; F 4.72 1.09 1.35; Al -0.55 2.72 -0.11; H -1.86 3.33 0.54; H -0.89 1.16 0.78; H -0.39 2.52 -1.67"}], "lowest_complexes_found": [{"what": "the products' complex", "enthalpy_over_the_free_reactants_at_298_K_kJ_mol": {"ωB97M-V": -266.1, "PW6B95-D3(BJ)": -263.4, "PBE0-D3(BJ)": -266.5, "r²SCAN-D4": -266.0, "range": "3.1 kJ/mol, 1% of their mean size", "signs": "agree"}, "entropy_at_298_K_J_mol_K": -152.2, "parting": ["Rh–O 3.34 Å, order 0.00", "Al–H 1.94 Å, order 0.31"], "forming": ["Rh–H 1.64 Å, order 0.61", "Al–O 1.88 Å, order 0.65; summed over that group's 2 donor atoms, 1.30"], "other_bonds_between_the_two": ["Rh–Al 2.39 Å, order 0.65", "Rh–H 1.64 Å, order 0.61"], "charge_on_the_first_reactants_atoms_e": -0.01}, {"what": "an intermediate with both the old and the new bonds", "enthalpy_over_the_free_reactants_at_298_K_kJ_mol": {"ωB97M-V": -130.4, "PW6B95-D3(BJ)": -131.6, "PBE0-D3(BJ)": -132.6, "r²SCAN-D4": -134.1, "range": "3.7 kJ/mol, 3% of their mean size", "signs": "agree"}, "entropy_at_298_K_J_mol_K": -138.0, "parting": ["Rh–O 2.08 Å, order 0.28", "Al–H 1.89 Å, order 0.29"], "forming": ["Rh–H 1.63 Å, order 0.63", "Al–O 1.84 Å, order 0.66"], "other_bonds_between_the_two": ["Rh–Al 2.56 Å, order 0.45"], "charge_on_the_first_reactants_atoms_e": 0.11}]}], "rates": {"°C": [100, 200, 300, 400], "log10_rate_constant_cm3_per_molecule_and_s": {"ωB97M-V": [-9.4, -9.3, -9.3, -9.2], "PW6B95-D3(BJ)": [-9.4, -9.3, -9.3, -9.2], "PBE0-D3(BJ)": [-9.4, -9.3, -9.3, -9.2], "r²SCAN-D4": [-9.4, -9.3, -9.3, -9.2], "range": [0.0, 0.0, 0.0, 0.0]}, "ωB97M-V_log10_chance_per_collision": [0.0, 0.0, 0.0, 0.0], "ωB97M-V_limited_at_300_°C_by": "the reactants' meeting, so this is only a ceiling, and the need to line up can make the real rate far lower", "ωB97M-V_tunnelling_factor_at_the_highest_saddle": [1.0, 1.0, 1.0, 1.0]}, "doubts": ["Some of these results are doubtful; see the notes after them."], "notes_on_the_results": {"doubts": ["Its highest saddle lies below the free reactants in electronic energy, where transition-state theory overstates the rate.", "At 100 °C and 1 bar a complex's free energy in ωB97M-V is 107 kJ/mol under both the free reactants' and the products'. So once collisions have cooled it the pair can be held there, and the products may come far more slowly than this rate, which counts only free reactants."]}, "run_times": ["search over shapes, conformers and spins, with the learned potential OrbMol-v2, 4 runs (4 to 19 atoms): 13 to 76 s each on 4 vCPUs (AMD EPYC, Intel Xeon).", "ωB97X-D3(BJ) relaxations and vibrations, and single points in four functionals, in PySCF (19 atoms): 2,607 s on 32 vCPUs (Intel Xeon).", "ωB97X-D3(BJ) relaxations and vibrations, and single points in four functionals, in PySCF (4 atoms): 15 s on 4 vCPUs (AMD EPYC).", "ωB97X-D3(BJ) relaxations and vibrations, and single points in four functionals, in PySCF, 2 runs (6 to 17 atoms): 927 to 1,351 s each on 16 vCPUs (AMD EPYC).", "search for a reaction's path, with the learned potential OrbMol-v2 (23 atoms): 1,171 s on 16 vCPUs (AMD EPYC).", "ωB97X-D3(BJ) single points along a path, in PySCF (23 atoms): 2,816 s on 32 vCPUs (AMD EPYC).", "ωB97X-D3(BJ) saddle search and vibrations, and single points in four functionals, in PySCF (23 atoms): 4,768 s on 32 vCPUs (AMD EPYC).", "ωB97X-D3(BJ) relaxation of a complex, its vibrations, and single points in four functionals, in PySCF, 3 runs (23 atoms): 4,177 to 7,760 s each on 32 vCPUs (AMD EPYC, Intel Xeon)."]}